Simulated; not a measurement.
{"formula": "Tl2Sn(PO4)2", "space_group": "P-3", "property": "orbital make-up of the electronic states", "method": {"name": "r²SCAN, with Löwdin's projections of the states", "program": "our DFT code", "known_error": "In our tests on 61 crystals, our DFT code and VASP agreed within 0.05 eV on a centre and 1 point on a share nine times in ten, but another choice of orbitals often changes a share by 10 to 60% of itself, and typically moves a centre by 0.1 eV, or by 0.3 for an early metal's d and 0.7 for a metal's p."}, "notes": ["Our DFT code projects the states on free atoms' orbitals, made orthogonal by Löwdin's method, and our own script averages over energy, so counts and shares are approximate.", "A shell's centre is the mean energy of the middle 80% of its filled states, over all its element's atoms, and its marks are the means around their 10% and 90% points. Its count includes its share of the bonds, so a formally empty shell has one too.", "What a shell has below the lowest energy that is counted, as in the 2s bands of N, O and F, is left out, so its count can be short.", "Energies are from the valence-band top, and states are counted down to −12 eV, or −17 for Tl 6s and Sn 5s. A shell may have gaps between its marks, so its centre is a mean and needn't be a level. Weight in a distant band can pull a mark far out, and the centre too.", "The shares of the highest filled and the lowest empty state are means over any states that are degenerate with them. Those within 0.3 eV can differ, since a flatter band nearby can outweigh that state.", "The rest of the states lies in shells that aren't named, such as most elements' outer s, or in no orbital, as between the atoms.", "These states are calculated without spin–orbit coupling, which would split Sn 5p and Tl 6p.", "The remaining notes are on the crystal's structure and ground state.", "The gap in r²SCAN is typically 20 to 30% too narrow, by our tests.", "With spin–orbit coupling a gap in r²SCAN is usually too narrow, so it needn't be nearer the real one than the gap without."], "values": {"filled_shells": {"Tl 6s": {"electrons_per_atom": 1.9, "centre_eV": -2.42, "lower_mark_eV": -4.6, "upper_mark_eV": -0.2}, "Tl 6p": {"electrons_per_atom": 0.5, "centre_eV": -2.75, "lower_mark_eV": -5.0, "upper_mark_eV": -0.7}, "Sn 5s": {"electrons_per_atom": 0.6, "centre_eV": -8.36, "lower_mark_eV": -9.7, "upper_mark_eV": -3.5}, "Sn 5p": {"electrons_per_atom": 0.9, "centre_eV": -5.87, "lower_mark_eV": -8.2, "upper_mark_eV": -2.5}, "P 3p": {"electrons_per_atom": 1.1, "centre_eV": -5.17, "lower_mark_eV": -7.2, "upper_mark_eV": -2.9}, "O 2p": {"electrons_per_atom": 5.0, "centre_eV": -2.83, "lower_mark_eV": -6.7, "upper_mark_eV": -0.6}}, "shares_within_0.3_eV_of_the_valence_band_top_percent": {"O 2p": 71, "Tl 6s": 25, "Tl 6p": 1, "P 3p": 1, "the rest": 2}, "shares_within_0.3_eV_of_the_conduction_band_bottom_percent": {"Tl 6p": 81, "O 2p": 7, "Tl 6s": 2, "Sn 5s": 1, "the rest": 8}, "shares_of_the_highest_filled_state_percent": {"O 2p": 71, "Tl 6s": 26, "P 3p": 1, "the rest": 2}, "shares_of_the_lowest_empty_state_percent": {"Tl 6p": 82, "O 2p": 6, "Tl 6s": 1, "Sn 5p": 1, "the rest": 9}}, "structure": {"cell": {"a": 4.97, "c": 9.744}, "sites": [["Tl", "2d", "1/3", "2/3", 0.3586], ["Sn", "1a", 0, 0, 0], ["P", "2d", "1/3", "2/3", 0.8241], ["O", "2d", "1/3", "2/3", 0.6681], ["O", "6g", 0.0579, 0.3567, 0.876]], "relaxed_in": "r²SCAN", "starting_structure": "a guess, made by putting other elements into another crystal's structure, and relaxing or resizing it with learned potentials"}, "ground_state": {"method": "r²SCAN", "program": "our DFT code", "energy_above_hull_meV_per_atom": 0, "magnetic_order": "none"}, "run_times": {"this_property": ["Our DFT code, r²SCAN single point with density of states (13 atoms, 108 k-points, 1,014-point k-mesh for the density of states): 19 s on 16 vCPUs (Intel Xeon)."]}}